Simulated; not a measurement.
{"formula": "Ac(OH)3", "space_group": "P6_3/m", "property": "band gap", "method": {"name": "HSE06, without phonons or spin–orbit coupling, but for the values that name the coupling", "program": "dft", "known_error": "In our tests on crystals other than halides to which it gave 4 to 6 eV, HSE06 missed 14 measured band gaps by 0.4 eV on average, nearly always too narrow, and 28 edges of absorption by as much, either way."}, "notes": ["The change that spin–orbit coupling makes to the gap is from HSE06 made self-consistent with it."], "values": {"band_gap_eV": 5.06, "gap_type": "direct", "valence_top_at": "Γ", "conduction_bottom_at": "Γ", "least_direct_gap_eV": 5.06, "band_gap_with_spin_orbit_eV": 5.02, "least_direct_gap_with_spin_orbit_eV": 5.02}, "structure": {"cell": {"a": 6.736, "c": 4.01}, "sites": [["Ac", "2c", "1/3", "2/3", 0.25], ["O", "6h", 0.3906, 0.0819, 0.25], ["H", "6h", 0.2755, 0.1267, 0.25]], "relaxed_in": "r²SCAN", "starting_structure": "a guess, made by putting other elements into another crystal's structure, and relaxing or resizing it with learned potentials"}, "ground_state": {"method": "r²SCAN", "program": "dft", "energy_above_hull_meV_per_atom": 0, "band_gap_eV": 3.98, "band_gap_with_spin_orbit_eV": 3.95, "magnetic_order": "none"}, "run_times": {"this_property": ["HSE06 single point with band energies (14 atoms, 45 k-points, bands at 1 k-point): 13 s on 16 vCPUs (AMD EPYC).", "HSE06 single point (14 atoms, 36 k-points): 8 s on 16 vCPUs (AMD EPYC).", "HSE06+SOC single point (14 atoms, 36 k-points): 18 min on 16 vCPUs (AMD EPYC).", "Together these used 4.8 vCPU-hours."]}}